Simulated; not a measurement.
{"formula": "SrAu2S4", "space_group": "I4_1/a", "property": "lattice thermal conductivity", "of": {"temperature_K": 300}, "method": {"name": "the phonons' Boltzmann equation with three-phonon, four-phonon and isotope scattering, and wave-like tunnelling between branches, on forces from r²SCAN", "program": "The DFT code, phono3py 4.13 and FourPhonon 1.3, with our own scripts for the force constants", "known_error": "In our test of r²SCAN near 300 K on 44 crystals that are bonded in three dimensions, it lay typically 13% above single crystals' measured values and 50% above polycrystals', and one in ten was off by a factor of 2."}, "notes": ["The crystal is taken as perfectly ordered, and any mixing of its elements on one kind of site, as in a solid solution, would usually lower the conductivity, and greatly if their masses differ widely.", "The conductivity is a mean over directions, for the perfect lattice as it is at 0 K, whether or not that survives to this temperature.", "The force constants were fitted to the forces in 100 randomly displaced supercells, with Born charges found by perturbation theory with r²SCAN.", "The strongest bonds set the cubic forces' share, which says little of a loosely held atom.", "The carriers' medians are weighted by the heat that each mode carries, and that of the free path needn't be the product of the other two. These medians follow whichever modes still carry the heat, so more scattering can raise them.", "Branches are counted from the lowest at each wavevector.", "The phonons' mesh has 490 wavevectors, and a listed mode's share of the heat is that of all its equivalent wavevectors together. The modes nearest Γ also stand for the longer waves that the mesh misses, so their shares, and those of the lowest frequencies, depend on the mesh.", "Tunnelling between branches is in the conductivity, and is left out of the shares of the heat and of the medians.", "Wavevectors q are in the reciprocal axes of the conventional cell.", "The values leave out spin–orbit coupling."], "values": {"conductivity_W_per_m_K": 8.4, "conductivity_by_axis_W_per_m_K": {"a": 7.8, "b": 7.8, "c": 9.7}, "isotopically_pure_conductivity_W_per_m_K": 8.5, "conductivity_in_100_nm_grains_W_per_m_K": 3.9, "conductivity_by_axis_within_one_100_nm_grain_W_per_m_K": {"a": 3.7, "b": 3.7, "c": 4.4}, "frequency_below_which_heat_is_carried_in_100_nm_grains_cm-1": {"50%": 44, "90%": 100}, "percent_of_heat_by_the_lowest_three_branches_in_100_nm_grains": 67, "lattice_thermal_diffusivity_mm2_per_s": 5.1, "isochoric_heat_capacity_MJ_per_m3_K": 1.66, "heat_carriers": {"median_free_path_nm": 120, "median_speed_km_per_s": 2.0, "median_lifetime_ps": 53, "percent_of_heat_capacity_that_carries_half_the_heat": 1.0}, "frequency_below_which_heat_is_carried_cm-1": {"50%": 34, "90%": 67}, "percent_of_heat_by_frequency_cm-1": {"0 to 20": 23, "20 to 30": 20, "30 to 40": 18, "40 to 50": 15, "50 to 60": 10, "60 to 70": 5, "70 to 80": 2, "80 to 90": 1, "90 to 100": 1, "over 100": 5}, "percent_of_heat_by_branch": {"1": 36, "2": 24, "3": 23, "4": 4, "5": 3, "6": 2, "7 to 42": 8}, "modes_that_carry_the_most_heat": [{"branch": 3, "at": "q = (1/7, 0, 1/5)", "equivalent_wavevectors": 8, "frequency_cm-1": 34, "speed_km_per_s": 4.2, "lifetime_ps": 57, "percent_of_heat": 4.0}, {"branch": 2, "at": "q = (1/7, 0, 0)", "equivalent_wavevectors": 4, "frequency_cm-1": 13, "speed_km_per_s": 2.0, "lifetime_ps": 370, "percent_of_heat": 3.6}, {"branch": 3, "at": "q = (1/7, 0, 0)", "equivalent_wavevectors": 4, "frequency_cm-1": 22, "speed_km_per_s": 3.4, "lifetime_ps": 120, "percent_of_heat": 3.4}, {"branch": 1, "at": "q = (1/7, 0, 0)", "equivalent_wavevectors": 4, "frequency_cm-1": 10, "speed_km_per_s": 2.8, "lifetime_ps": 170, "percent_of_heat": 3.2}, {"branch": 1, "at": "q = (1/7, 0, 1/5)", "equivalent_wavevectors": 8, "frequency_cm-1": 15, "speed_km_per_s": 2.1, "lifetime_ps": 170, "percent_of_heat": 3.0}, {"branch": 1, "at": "q = (1/7, 1/7, 1/5)", "equivalent_wavevectors": 8, "frequency_cm-1": 17, "speed_km_per_s": 2.1, "lifetime_ps": 170, "percent_of_heat": 2.6}, {"branch": 2, "at": "q = (1/7, 0, 1/5)", "equivalent_wavevectors": 8, "frequency_cm-1": 19, "speed_km_per_s": 2.2, "lifetime_ps": 130, "percent_of_heat": 2.5}, {"branch": 1, "at": "q = (1/7, 1/7, 0)", "equivalent_wavevectors": 4, "frequency_cm-1": 14, "speed_km_per_s": 2.6, "lifetime_ps": 160, "percent_of_heat": 2.4}], "heat_capacity_weighted_anharmonic_linewidth_percent_of_frequency": 0.91, "cubic_forces_at_classical_thermal_displacements_percent_of_harmonic": 17, "four_phonon_percent_of_heat_carrying_phonons_scattering": 7, "tunnelling_percent_of_conductivity": 2}, "structure": {"origin_choice": 2, "cell": {"a": 7.261, "c": 12.067}, "sites": [["Sr", "4a", 0, 0.25, 0.125], ["Au", "8d", 0, 0, 0.5], ["S", "16f", 0.1467, 0.0317, 0.3251]], "relaxed_in": "r²SCAN", "starting_structure": "a guess, made by putting other elements into another crystal's structure, and relaxing or resizing it with learned potentials"}, "ground_state": {"method": "r²SCAN", "program": "dft", "energy_above_hull_meV_per_atom": 0, "magnetic_order": "none"}, "notes_on_the_results": {"notes": ["The conductivity would be 8% higher without four-phonon scattering, and unchanged in the relaxation-time approximation.", "Our own correction for the longest sound waves, which phono3py's mesh samples poorly, gives 14% of the conductivity.", "The grains' walls are taken to scatter every phonon. The conductivity in grains includes 0.14 W/(m K) of tunnelling, which was calculated again with the walls' scattering added to the modes' widths. The values by axis within one grain include tunnelling.", "By the fitted force constants, the lowest optical mode at Γ is 66 cm⁻¹, moving the atoms mostly perpendicular to c, with 90% of its kinetic energy on Au; and the lowest mode of the waves that double the cell, at q = (1/2, 0, 1/2), is 43 cm⁻¹, moving the atoms mostly perpendicular to c, with 45% of its kinetic energy on Au, 28% on Sr and 27% on S. A mode can be low because its atoms are heavy, so these shares needn't show which atom is held most loosely.", "A separate calculation of its harmonic spectrum, by frozen waves, found no imaginary mode at its own wavevectors.", "The remaining notes are on the crystal's structure and ground state.", "At its size, the gap in r²SCAN is typically 20 to 40% too narrow, by our tests, and can be under half the real one."]}, "run_times": {"this_property": ["Drawing of randomly displaced supercells: 2 s on 4 vCPUs (AMD EPYC).", "r²SCAN single point, 96 runs: from 8 s (56 atoms, 4 k-points) to 31 s (70 atoms, 12 k-points) on 16 vCPUs, summing to 25 min.", "r²SCAN single point, 8 runs (42 atoms): from 17 s (4 k-points) to 22 s (6 k-points) on 4 vCPUs (AMD EPYC), summing to 2.7 min.", "r²SCAN DFPT permittivity and Born charges with their ground state (14 atoms, 75 k-points, further k-points of its own for the field's response): 24 s on 16 vCPUs (AMD EPYC).", "phono3py and FourPhonon, phonon Boltzmann transport with three-phonon scattering and randomly sampled four-phonon processes, after a fit of force constants to given forces (14 atoms, 490 three-phonon q-points): 5.9 min on 16 vCPUs (AMD EPYC).", "Together these used 8.5 vCPU-hours."]}}